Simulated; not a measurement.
{"formula": "BaNi5Si2", "space_group": "Immm", "property": "orbital make-up of the electronic states", "method": {"name": "r²SCAN, with Löwdin's projections of the states", "program": "our DFT code", "known_error": "In our tests on 61 crystals, our DFT code and VASP agreed within 0.05 eV on a centre and 1 point on a share nine times in ten, but another choice of orbitals often changes a share by 10 to 60% of itself, and typically moves a centre by 0.1 eV, or by 0.3 for an early metal's d and 0.7 for a metal's p."}, "notes": ["Our DFT code projects the states on free atoms' orbitals, made orthogonal by Löwdin's method, and our own script averages over energy, so counts and shares are approximate.", "A shell's centre is the mean energy of the middle 80% of its filled states, over all its element's atoms, and its marks are the means around their 10% and 90% points. Its count includes its share of the bonds, so a formally empty shell has one too.", "Energies are from the Fermi level, and states are counted down to −12 eV, or −17 for Ba 5p and Si 3p. A shell may have gaps between its marks, so its centre is a mean and needn't be a level. Weight in a distant band can pull a mark far out, and the centre too.", "Densities of states are of both spins, and are converged to about 5%, except beside narrow peaks and in dips. Those at the Fermi level are averaged over about 0.1 eV, so beside a steep edge they take in its tail.", "The rest of the states lies in shells that aren't named, such as most elements' outer s, or in no orbital, as between the atoms. Most metals' empty p shells aren't projected on, so their neighbours' counts and shares take in part of that weight.", "The empty d shell of Ba is projected on for the shares, and not for the counts.", "The d shell of Ba is wide enough to take in part of the neighbours' states, so its weight at the Fermi level can be too high.", "These states are calculated without spin–orbit coupling, which would split Ba 5p."], "structure": {"cell": {"a": 3.688, "b": 6.575, "c": 9.887}, "sites": [["Ba", "2a", 0, 0, 0], ["Ni", "2d", 0.5, 0, 0.5], ["Ni", "8l", 0, 0.1853, 0.3312], ["Si", "4j", 0.5, 0, 0.273]], "relaxed_in": "r²SCAN", "starting_structure": "a guess, made by putting other elements into a known structure and scaling its cell"}, "values": {"filled_shells": {"Ba 5p": {"electrons_per_atom": 5.9, "centre_eV": -13.21, "lower_mark_eV": -13.8, "upper_mark_eV": -11.4}, "Ni 3d": {"electrons_per_atom": 8.9, "centre_eV": -2.01, "lower_mark_eV": -3.7, "upper_mark_eV": -1.0}, "Si 3p": {"electrons_per_atom": 3.3, "centre_eV": -4.05, "lower_mark_eV": -6.2, "upper_mark_eV": -1.1}}, "states_at_the_fermi_level_per_eV_per_atom": 0.58, "mean_states_per_eV_per_atom_in_ranges_from_the_fermi_level": {"−1.5 to 0 eV": 1.39, "−0.3 to 0 eV": 0.51, "0 to 0.3 eV": 0.6, "0 to 1.5 eV": 0.54}, "shares_at_the_fermi_level_percent": {"Ni 3d": 55, "Si 3p": 20, "Ba 5d": 12, "the rest": 12}, "states_at_the_fermi_level_per_eV_per_atom_of_its_element": {"Ba 5d": 0.58, "Ni 3d": 0.51, "Si 3p": 0.46}}, "ground_state": {"method": "r²SCAN", "program": "our DFT code", "energy_above_hull_meV_per_atom": 136, "magnetic_order": "none"}, "notes_on_the_results": {"notes": ["Within 1.5 eV of the Fermi level the density of states, per eV and atom and averaged over about 0.1 eV, is highest (3.40) at −1.25 eV. It stays above half of that from −2.33 to −1.02 eV, which reaches beyond those 1.5 eV. Within 1.5 eV of the Fermi level it is lowest (0.40) at the upper end of that range."]}, "run_times": {"this_property": ["Our DFT code, r²SCAN single point with density of states, 2 runs (8 atoms, 11×11×11 k-mesh, 20×20×20 k-mesh for the density of states): 49 s each on 16 vCPUs (AMD EPYC).", "Of these, the runs added for the analysis of the shells (methods run: r²SCAN) used 13 vCPU-minutes.", "Of these, the runs added for the analysis of the Fermi level (methods run: r²SCAN) used 13 vCPU-minutes.", "A calculation may also rest on runs that weren't added for it."]}}